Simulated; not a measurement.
{"property": "how strain changes a point defect's energies", "host": "zinc-blende ZnS", "formula": "ZnS", "defect": "Ag on a site of Zn", "symbol": "Ag_Zn", "method": "Plane-wave PAW DFT, in a supercell of 256 sites with one k-point away from Γ, Gaussian smearing of 0.01 eV and no symmetry, at 0 K and without vibrations, dispersion or spin–orbit coupling. Each charge starts from its own lowest site, structure and spin, which a search of many sites, rebonded shapes and random moves had found in r²SCAN and HSE06, without strain and with an older build. HSE06 relaxed the atoms to 0.005 eV/Å without strain, and to 0.01 at each strain of the series. DD-r²SCAN and r²SCAN each moved the atoms again, without strain. Each method has its own lattice and elastic constants, and its cutoff's middle is 390 eV in HSE06, 450 eV in DD-r²SCAN and 450 eV in r²SCAN. DD-r²SCAN is a dielectric-dependent global hybrid on r²SCAN, whose 18.4% of exact exchange is the inverse of r²SCAN's optical permittivity. G₀W₀ gives only the slope of the host's gap, on r²SCAN's orbitals and lattice and among 6×6×6 k-points. Each relaxed cell was searched for lower electronic states, with an open shell's net spin held. A strained one starts from the unstrained structure and magnetic order, so another form may come lower under strain. Dipoles come from the stress less the perfect supercell's, averaged over the defect's own symmetry. Charged formation energies have Kumagai and Oba's correction, with r²SCAN's static permittivity and its slope in the strain. Their dipoles take the band edge's own slope, in place of the program's estimated offset.", "known_error": "Against measurements, and as a share of their mean size, HSE06 missed the volumes of 12 dopants in Si, Ge, GaAs and diamond by 20% on average, the pressure shifts of 16 levels in Si, Ge, GaAs and InP by 19%, and the traceless dipoles of 6 defects in Si and diamond by 26%, with every clear sign right. Most of those levels' shifts are largely the band's own. No other host was checked, and so no oxide or nitride.", "definitions": "Strain and stress are positive in tension. The conventional cell's a lies along x and its b in the plane of x and y, and tensors are listed as xx, yy, zz, yz, xz and xy. The elastic dipole is minus the formation energy's slope in the strain, with the atoms' chemical potentials fixed. The relaxation volume is that energy's slope in the pressure, where 1 Å³ is 6.24 meV/GPa. It's the crystal's change of volume at a fixed number of sites. An atom's listed neighbours are only its nearest, and may leave out bonds that are over about a tenth longer. A charged defect's values depend on where its electrons go, and have the Fermi level tied to the valence band's top unless they name the conduction band. Where a strain splits either edge, dipoles and slopes take its mean, while the series takes the highest valence state and the lowest conduction one. Under biaxial strain the crystal is a film on the named plane with a free face, and under uniaxial stress a bar along the named direction with free sides, both by linear elasticity. Planes or directions that are alike in HSE06 are listed apart where another method tells them apart. They may be alike only by chance. Otherwise that method's state has less symmetry, or a slight distortion was averaged away in HSE06, and then which of them is singled out is arbitrary. Slopes are for the printed orientation under each equivalent plane or direction. The series takes at each sign the one that lowers the energy most, as if the defect could turn. Each charge is oriented and turned by itself, so the difference of two charges' printed slopes needn't be a level's.", "notes": [], "host_crystal": {"space_group": "F-43m", "a_b_c_Å": {"HSE06": [5.425, 5.425, 5.425], "DD-r²SCAN": [5.393, 5.393, 5.393], "r²SCAN": [5.39, 5.39, 5.39]}, "volume_per_atom_Å3": {"HSE06": 19.96, "DD-r²SCAN": 19.61, "r²SCAN": 19.58}, "bulk_modulus_GPa": {"HSE06": 75, "DD-r²SCAN": 80, "r²SCAN": 79}, "elastic_constants_in_HSE06_GPa": {"C11": 103, "C12": 61, "C44": 48}, "band_gap_eV": {"HSE06": 3.28, "DD-r²SCAN": 3.93, "r²SCAN": 2.71}, "gap_under_pressure_meV_per_GPa": {"HSE06": 63.2, "DD-r²SCAN": 61.6, "r²SCAN": 58.5, "G₀W₀": 63.8}, "dipole_to_add_per_unit_charge_for_the_conduction_band_in_HSE06_eV": [4.7, 4.7, 4.7, 0.0, 0.0, 0.0]}, "states": [{"charge": 1, "net_spin_μB": 2, "structure_in_HSE06": {"point_group_within_0.04_Å": "mm2", "in_words": "One Ag has 4 S at 2.44 to 2.50 Å, and lies on a site of Zn, which in the perfect crystal has 4 neighbours at a mean 2.35 Å. The largest moments, in μB, are 0.32 on Ag, 0.32 on S, 0.32 on S and 0.16 on S.", "nearest_atoms_Å": ["Ag 0.00 0.00 0.00", "S 1.47 1.47 1.27", "S -1.47 -1.47 1.27", "S 1.41 -1.40 -1.51", "S -1.41 1.40 -1.51"]}, "Bader_charges_and_volumes_in_HSE06": "Ag +0.51 e and 20.5 Å³; the perfect host's S -0.98 e and 26.7 Å³; the perfect host's Zn +0.98 e and 13.2 Å³", "elastic_dipole_eV": {"HSE06": [4.4, 4.4, 2.5, 0.0, 0.0, 2.6], "DD-r²SCAN": [4.7, 4.7, 2.7, 0.0, 0.0, 2.8], "r²SCAN": [5.5, 2.6, 2.6, 0.0, 0.0, 0.0]}, "relaxation_volume_Å3": {"HSE06": 8.0, "DD-r²SCAN": 8.1, "r²SCAN": 7.3}, "relaxation_volume_with_the_Fermi_level_at_the_conduction_band_Å3": {"HSE06": 18.2, "DD-r²SCAN": 18.0, "r²SCAN": 16.6}, "slopes_of_the_formation_energy": {"meV_per_%_of_biaxial_strain": {"(0 0 1)": {"HSE06": -58, "DD-r²SCAN": -61, "r²SCAN": -50}, "(0 1 0)": {"HSE06": -17, "DD-r²SCAN": -18, "r²SCAN": -50}, "(1 0 0)": {"HSE06": -17, "DD-r²SCAN": -18, "r²SCAN": 14}}, "meV_per_%_of_strain_under_uniaxial_stress": {"[1 1 0]": {"HSE06": -56, "DD-r²SCAN": -59, "r²SCAN": -26}, "[1 -1 0]": {"HSE06": -4, "DD-r²SCAN": -4, "r²SCAN": -26}, "[1 0 -1], [1 0 1]": {"HSE06": -9, "DD-r²SCAN": -9, "r²SCAN": -26}, "[0 1 1], [0 1 -1]": {"HSE06": -9, "DD-r²SCAN": -9, "r²SCAN": 7}}}}, {"charge": 0, "net_spin_μB": 1, "structure_in_HSE06": {"point_group_within_0.04_Å": "-42m", "in_words": "One Ag has 4 S at 2.47 to 2.48 Å, and lies on a site of Zn, which in the perfect crystal has 4 neighbours at a mean 2.35 Å. The largest moments, in μB, are 0.24 on Ag, 0.13 on S, 0.13 on S and 0.13 on S.", "nearest_atoms_Å": ["Ag 0.00 0.00 0.00", "S 1.46 1.46 1.37", "S 1.46 -1.46 -1.36", "S -1.46 1.46 -1.36", "S -1.46 -1.46 1.37"]}, "Bader_charges_and_volumes_in_HSE06": "Ag +0.49 e and 20.6 Å³", "elastic_dipole_eV": {"HSE06": [4.2, 4.2, 0.5, 0.0, 0.0, 0.0], "DD-r²SCAN": [4.5, 4.5, 0.6, 0.0, 0.0, 0.0], "r²SCAN": [4.2, 4.2, 0.9, 0.0, 0.0, 0.0]}, "relaxation_volume_Å3": {"HSE06": 6.3, "DD-r²SCAN": 6.4, "r²SCAN": 6.4}, "slopes_of_the_formation_energy": {"meV_per_%_of_biaxial_strain": {"(0 0 1)": {"HSE06": -78, "DD-r²SCAN": -82, "r²SCAN": -74}, "(0 1 0), (1 0 0)": {"HSE06": 2, "DD-r²SCAN": 3, "r²SCAN": -1}}, "meV_per_%_of_strain_under_uniaxial_stress": {"[1 1 0], [1 -1 0]": {"HSE06": -39, "DD-r²SCAN": -42, "r²SCAN": -38}, "[1 0 -1], [0 1 1], [0 1 -1], [1 0 1]": {"HSE06": 1, "DD-r²SCAN": 1, "r²SCAN": 0}}}}, {"charge": -1, "net_spin_μB": 0, "structure_in_HSE06": {"point_group_within_0.04_Å": "-43m", "in_words": "One Ag has 4 S at 2.51 Å, and lies on a site of Zn, which in the perfect crystal has 4 neighbours at a mean 2.35 Å.", "nearest_atoms_Å": ["Ag 0.00 0.00 0.00", "S 1.45 1.45 1.45", "S 1.45 -1.45 -1.45", "S -1.45 1.45 -1.45", "S -1.45 -1.45 1.45"]}, "Bader_charges_and_volumes_in_HSE06": "Ag +0.38 e and 21.3 Å³", "elastic_dipole_eV": {"HSE06": [3.3, 3.3, 3.3, 0.0, 0.0, 0.0], "DD-r²SCAN": [3.5, 3.5, 3.5, 0.0, 0.0, 0.0], "r²SCAN": [3.2, 3.2, 3.2, 0.0, 0.0, 0.0]}, "relaxation_volume_Å3": {"HSE06": 7.1, "DD-r²SCAN": 6.9, "r²SCAN": 6.6}, "relaxation_volume_with_the_Fermi_level_at_the_conduction_band_Å3": {"HSE06": -3.1, "DD-r²SCAN": -3.0, "r²SCAN": -2.8}, "slopes_of_the_formation_energy": {"meV_per_%_of_biaxial_strain": {"(0 0 1), (0 1 0), (1 0 0)": {"HSE06": -27, "DD-r²SCAN": -28, "r²SCAN": -26}}, "meV_per_%_of_strain_under_uniaxial_stress": {"[1 1 0], [1 -1 0], [1 0 -1], [0 1 1], [0 1 -1], [1 0 1]": {"HSE06": -14, "DD-r²SCAN": -14, "r²SCAN": -13}}}}], "levels": [{"transition": "(+1/0)", "notes": ["In r²SCAN it lies outside the gap."], "above_the_valence_band_eV": {"HSE06": 0.01, "DD-r²SCAN": 0.19, "r²SCAN": -0.07}, "growth_of_its_distance_from_the_valence_band_meV_per_GPa": {"HSE06": -11, "DD-r²SCAN": -11, "r²SCAN": -6}, "growth_of_its_distance_from_the_conduction_band_meV_per_GPa": {"HSE06": 74, "DD-r²SCAN": 72, "r²SCAN": 64}}, {"transition": "(0/-1)", "above_the_valence_band_eV": {"HSE06": 0.6, "DD-r²SCAN": 0.8, "r²SCAN": 0.41}, "growth_of_its_distance_from_the_valence_band_meV_per_GPa": {"HSE06": 5, "DD-r²SCAN": 3, "r²SCAN": 1}, "growth_of_its_distance_from_the_conduction_band_meV_per_GPa": {"HSE06": 59, "DD-r²SCAN": 58, "r²SCAN": 57}}], "agreement_of_the_methods": "Each of the defect's volumes and slopes has 3 methods. Of the 20 that aren't close to zero, they differ on the sign of 2 (the biaxial slope for the charge +1 on (1 0 0) and the uniaxial slope for the charge +1 on [0 1 1]), and their range is a median 12% of the largest size. They agree on the order of the charges' volumes.", "series_in_HSE06": {"hydrostatic_pressure": {"volume_change_%": [-1.5, 0.0, 1.5], "pressure_GPa": [1.16, 0.0, -1.09], "band_gap_eV": [3.355, 3.284, 3.213], "charge_+1": {"change_in_formation_energy_meV": [56, 0, -56], "the_same_at_the_conduction_band_meV": [127, 0, -126], "mean_distance_from_Ag_to_its_4_nearest_S_Å": [2.454, 2.466, 2.479]}, "charge_0": {"change_in_formation_energy_meV": [45, 0, -44], "mean_distance_from_Ag_to_its_4_nearest_S_Å": [2.462, 2.474, 2.487]}, "charge_-1": {"change_in_formation_energy_meV": [50, 0, -50], "mean_distance_from_Ag_to_its_4_nearest_S_Å": [2.492, 2.507, 2.522]}, "(+1/0)_above_the_valence_band_eV": [-0.002, 0.009, 0.021], "notes": ["At -1.5%, (+1/0) lies in the valence band, so the charge +1 isn't stable in the gap there, though the supercell holds it."], "(0/-1)_above_the_valence_band_eV": [0.603, 0.599, 0.592]}, "biaxial_strain_on_(0 0 1)_unless_another_is_named": {"strain_%": [-2.0, -1.0, 0.0, 1.0, 2.0], "stress_GPa": [-1.97, -0.95, 0.0, 0.9, 1.75], "volume_change_per_unit_strain": 0.82, "band_gap_eV": [3.3, 3.295, 3.284, 3.194, 3.108], "rise_of_the_valence_top_beyond_its_mean_slope_meV": [58, 27, 0, 50, 95], "what_spin–orbit_coupling_would_add_to_that_rise_meV": [-1, -1, 0, -14, -19], "charge_+1": {"plane": ["(0 1 0)", "(0 1 0)", null, "(0 0 1)", "(0 0 1)"], "change_in_formation_energy_meV": [2, 6, 0, -10, -28], "the_same_at_the_conduction_band_meV": [18, 17, 0, -100, -204], "mean_distance_from_Ag_to_its_4_nearest_S_Å": [2.449, 2.456, 2.466, 2.473, 2.48]}, "charge_0": {"plane": ["(0 1 0)", "(0 1 0)", null, "(0 0 1)", "(0 0 1)"], "change_in_formation_energy_meV": [-13, -4, 0, -77, -153], "mean_distance_from_Ag_to_its_4_nearest_S_Å": [2.46, 2.466, 2.474, 2.479, 2.486]}, "charge_-1": {"change_in_formation_energy_meV": [-11, -2, 0, -79, -155], "mean_distance_from_Ag_to_its_4_nearest_S_Å": [2.493, 2.499, 2.507, 2.515, 2.523]}, "(+1/0)_above_the_valence_band_eV": [-0.006, -0.001, 0.009, -0.058, -0.115], "notes": ["At -2%, -1%, +1% and +2%, (+1/0) lies in the valence band, so the charge +1 isn't stable in the gap there, though the supercell holds it."], "(0/-1)_above_the_valence_band_eV": [0.601, 0.601, 0.599, 0.597, 0.596]}, "uniaxial_stress_along_[1 1 0]_unless_another_is_named": {"strain_%": [-1.0, 0.0, 1.0], "stress_GPa": [-0.96, 0.0, 0.93], "volume_change_per_unit_strain": 0.42, "band_gap_eV": [3.26, 3.284, 3.237], "rise_of_the_valence_top_beyond_its_mean_slope_meV": [42, 0, 25], "what_spin–orbit_coupling_would_add_to_that_rise_meV": [-13, 0, -5], "charge_+1": {"direction": ["[1 -1 0]", null, "[1 1 0]"], "change_in_formation_energy_meV": [44, 0, -30], "the_same_at_the_conduction_band_meV": [19, 0, -77], "mean_distance_from_Ag_to_its_4_nearest_S_Å": [2.463, 2.466, 2.468]}, "charge_0": {"direction": ["[1 0 -1]", null, "[1 1 0]"], "change_in_formation_energy_meV": [-20, 0, -41], "mean_distance_from_Ag_to_its_4_nearest_S_Å": [2.472, 2.474, 2.478]}, "charge_-1": {"change_in_formation_energy_meV": [-30, 0, -40], "mean_distance_from_Ag_to_its_4_nearest_S_Å": [2.503, 2.507, 2.511]}, "(+1/0)_above_the_valence_band_eV": [-0.054, 0.009, -0.002], "notes": ["At -1% and +1%, (+1/0) lies in the valence band, so the charge +1 isn't stable in the gap there, though the supercell holds it."], "(0/-1)_above_the_valence_band_eV": [0.589, 0.599, 0.599]}}, "run_times": ["HSE06 relaxation and search for lower states of the perfect supercell, in the DFT code (256 atoms): 50 s on one H200.", "HSE06 relaxation and search for lower states, in the DFT code, 4 runs (256 atoms): 60 to 204 s each on one H100.", "HSE06 relaxations and searches for lower states under strain of the perfect supercell, in the DFT code, 6 runs (256 atoms): 87 to 180 s each on one H200.", "HSE06 relaxations and searches for lower states under strain, in the DFT code, 3 runs (256 atoms): 420 to 543 s each on one H100.", "DD-r²SCAN relaxation and search for lower states of the perfect supercell, in the DFT code (256 atoms): 86 s on one H200.", "DD-r²SCAN relaxation and search for lower states, in the DFT code, 3 runs (256 atoms): 91 to 202 s each on one H100.", "r²SCAN relaxation and search for lower states of the perfect supercell, in the DFT code (256 atoms): 191 s on 32 vCPUs (AMD EPYC).", "r²SCAN relaxation and search for lower states, in the DFT code, 3 runs (256 atoms): 319 to 1,225 s each on 32 vCPUs (AMD EPYC 9755)."]}